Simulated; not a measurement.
{"series": "Selective deposition: TiI₄ [titanium tetraiodide] on a layer of BuSH [butanethiol] on each surface", "what_changes": "the surface", "about": "These values are gathered from the members' own records, and the series may have further members that aren't given here. A pair of members is compared in the methods that have both. The methods disagree on it if two put it in opposite orders, each by more than any stated margin, and it's otherwise too close to tell if one is within that margin. Signs are counted likewise. A percentage is null where the mean size is within the margin. Agreement between methods doesn't show that they're right.", "quantities": [{"quantity": "the whole precursor's adsorption energy on the full layer, in eV", "methods_and_checks": ["Plane-wave PAW DFT on slabs in the DFT code. Learned potentials proposed the structures, r²SCAN+rVV10 converged them, and any other method is a single point on those. Energies have no zero-point terms. Each member has the fastest of its searched reactions, by transition-state theory at 250 °C and 10 Pa, so the sort can change along the series. A product can fall back until its by-product leaves, or until a further step uses it up, which is assumed to take a second. An H atom that splits off an arriving molecule on a metal is assumed not to return. The layer is one packing in a small periodic cell, on an ideal slab, and a missing molecule repeats in every cell. A real layer has a range of gaps, and boundaries and dirt, and can spread aside to make room. A co-reactant can also change it, as by hydrolysing a silane's remaining ligands. So these numbers don't say whether a real film grows. No barrier in a layer has been checked against a measurement. Forty cases on layers were searched again, from another seed and with twice the effort. In r²SCAN+rVV10, 76 bound states moved by 0.06 eV on average (5% of the binding), and three were lower by 0.2 to 0.9 eV. 126 reactions' tops moved by 0.15 eV (13% of their mean distance from the gas's level): 12 were lower by 0.2 to 1.3 eV, and 14 higher by 0.2 to 1.0. So the fastest rate at 250 °C moved over a hundredfold on 17 of 75 faces. Both searches share their potentials and their rules for sites, and can miss the same path. These are calculated steps on ideal slabs, and no forecast of whether or where a film grows, even where the methods agree. A rule that we built on such steps called 22 of 50 published cases of selective deposition rightly (44%), where always saying “no selectivity” gets 25."], "members": [{"member": "bare Cu(111)", "r²SCAN+rVV10": -0.62, "rev-vdW-DF2": -0.56, "optB88-vdW": -0.75}, {"member": "bare TiN(100)", "r²SCAN+rVV10": -0.46, "rev-vdW-DF2": -0.4, "optB88-vdW": -0.58}]}, {"quantity": "the energy of the fastest reaction's top on the full layer, from the reactants, in eV", "methods_and_checks": ["Plane-wave PAW DFT on slabs in the DFT code. Learned potentials proposed the structures, r²SCAN+rVV10 converged them, and any other method is a single point on those. Energies have no zero-point terms. Each member has the fastest of its searched reactions, by transition-state theory at 250 °C and 10 Pa, so the sort can change along the series. A product can fall back until its by-product leaves, or until a further step uses it up, which is assumed to take a second. An H atom that splits off an arriving molecule on a metal is assumed not to return. The layer is one packing in a small periodic cell, on an ideal slab, and a missing molecule repeats in every cell. A real layer has a range of gaps, and boundaries and dirt, and can spread aside to make room. A co-reactant can also change it, as by hydrolysing a silane's remaining ligands. So these numbers don't say whether a real film grows. No barrier in a layer has been checked against a measurement. Forty cases on layers were searched again, from another seed and with twice the effort. In r²SCAN+rVV10, 76 bound states moved by 0.06 eV on average (5% of the binding), and three were lower by 0.2 to 0.9 eV. 126 reactions' tops moved by 0.15 eV (13% of their mean distance from the gas's level): 12 were lower by 0.2 to 1.3 eV, and 14 higher by 0.2 to 1.0. So the fastest rate at 250 °C moved over a hundredfold on 17 of 75 faces. Both searches share their potentials and their rules for sites, and can miss the same path. These are calculated steps on ideal slabs, and no forecast of whether or where a film grows, even where the methods agree. A rule that we built on such steps called 22 of 50 published cases of selective deposition rightly (44%), where always saying “no selectivity” gets 25."], "members": [{"member": "bare Cu(111)", "note": "[C₄H₉S]* + TiI₄ → I* + [C₄H₉S]TiI₃, where the inhibitor's group is in square brackets. Its top is a constrained structure, and no saddle. Somewhere on its path other bonds changed too, or an inhibitor was pushed up.", "r²SCAN+rVV10": 2.02, "rev-vdW-DF2": 1.7, "optB88-vdW": 1.39}, {"member": "bare TiN(100)", "note": "TiI₄ → TiI₃* + I*. Its top is a constrained structure, and no saddle. The single point of the reaction's top lies 0.19 eV below the run that made its structure, so the two are probably in different electronic states. Somewhere on its path inhibitors have moved across the face, with no barrier calculated for that.", "r²SCAN+rVV10": 2.92, "rev-vdW-DF2": 3.34, "optB88-vdW": 3.06}]}, {"quantity": "the whole precursor's adsorption energy on the layer with one molecule missing, in eV", "methods_and_checks": ["Plane-wave PAW DFT on slabs in the DFT code. Learned potentials proposed the structures, r²SCAN+rVV10 converged them, and any other method is a single point on those. Energies have no zero-point terms. Each member has the fastest of its searched reactions, by transition-state theory at 250 °C and 10 Pa, so the sort can change along the series. A product can fall back until its by-product leaves, or until a further step uses it up, which is assumed to take a second. An H atom that splits off an arriving molecule on a metal is assumed not to return. The layer is one packing in a small periodic cell, on an ideal slab, and a missing molecule repeats in every cell. A real layer has a range of gaps, and boundaries and dirt, and can spread aside to make room. A co-reactant can also change it, as by hydrolysing a silane's remaining ligands. So these numbers don't say whether a real film grows. No barrier in a layer has been checked against a measurement. Forty cases on layers were searched again, from another seed and with twice the effort. In r²SCAN+rVV10, 76 bound states moved by 0.06 eV on average (5% of the binding), and three were lower by 0.2 to 0.9 eV. 126 reactions' tops moved by 0.15 eV (13% of their mean distance from the gas's level): 12 were lower by 0.2 to 1.3 eV, and 14 higher by 0.2 to 1.0. So the fastest rate at 250 °C moved over a hundredfold on 17 of 75 faces. Both searches share their potentials and their rules for sites, and can miss the same path. These are calculated steps on ideal slabs, and no forecast of whether or where a film grows, even where the methods agree. A rule that we built on such steps called 22 of 50 published cases of selective deposition rightly (44%), where always saying “no selectivity” gets 25."], "members": [{"member": "bare Cu(111)", "r²SCAN+rVV10": -0.94, "rev-vdW-DF2": -0.77, "optB88-vdW": -1.05}, {"member": "bare TiN(100)", "r²SCAN+rVV10": -0.6, "rev-vdW-DF2": -0.5, "optB88-vdW": -0.73}]}, {"quantity": "the energy of the fastest reaction's top on the layer with one molecule missing, from the reactants, in eV", "methods_and_checks": ["Plane-wave PAW DFT on slabs in the DFT code. Learned potentials proposed the structures, r²SCAN+rVV10 converged them, and any other method is a single point on those. Energies have no zero-point terms. Each member has the fastest of its searched reactions, by transition-state theory at 250 °C and 10 Pa, so the sort can change along the series. A product can fall back until its by-product leaves, or until a further step uses it up, which is assumed to take a second. An H atom that splits off an arriving molecule on a metal is assumed not to return. The layer is one packing in a small periodic cell, on an ideal slab, and a missing molecule repeats in every cell. A real layer has a range of gaps, and boundaries and dirt, and can spread aside to make room. A co-reactant can also change it, as by hydrolysing a silane's remaining ligands. So these numbers don't say whether a real film grows. No barrier in a layer has been checked against a measurement. Forty cases on layers were searched again, from another seed and with twice the effort. In r²SCAN+rVV10, 76 bound states moved by 0.06 eV on average (5% of the binding), and three were lower by 0.2 to 0.9 eV. 126 reactions' tops moved by 0.15 eV (13% of their mean distance from the gas's level): 12 were lower by 0.2 to 1.3 eV, and 14 higher by 0.2 to 1.0. So the fastest rate at 250 °C moved over a hundredfold on 17 of 75 faces. Both searches share their potentials and their rules for sites, and can miss the same path. These are calculated steps on ideal slabs, and no forecast of whether or where a film grows, even where the methods agree. A rule that we built on such steps called 22 of 50 published cases of selective deposition rightly (44%), where always saying “no selectivity” gets 25."], "members": [{"member": "bare Cu(111)", "note": "[C₄H₉S]* + TiI₄ → I* + [C₄H₉S]TiI₃, where the inhibitor's group is in square brackets. Its top is a constrained structure, and no saddle.", "r²SCAN+rVV10": 0.61, "rev-vdW-DF2": 1.21, "optB88-vdW": 0.96}, {"member": "bare TiN(100)", "note": "TiI₄ → TiI₃* + I*. Somewhere on its path inhibitors have moved across the face, with no barrier calculated for that.", "r²SCAN+rVV10": 0.45, "rev-vdW-DF2": 1.0, "optB88-vdW": 0.68}]}]}